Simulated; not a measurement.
{"formula": "CuNiCoSe4", "space_group": "Imma", "property": "plasma frequency and Fermi velocity", "method": {"name": "r²SCAN", "program": "The DFT code and BoltzTraP2 26.3.1", "known_error": "In our tests on 28 metals, its plasma frequencies missed the measured ones by 13% in the median and were mostly too high, most of all in the magnets Fe and FeSn, at 1.7 and 2.6 times the measured."}, "notes": ["BoltzTraP2 interpolated the bands from 140 irreducible k-points. The sums over the Fermi surface are at 300 K, without spin–orbit coupling. The plasma frequency is Drude's, unscreened. All electrons are taken to have one mean free path λ, which isn't calculated. Correlations that make electrons heavier are left out.", "These are the figures of the magnetic order that is given, and can change much with that order.", "The remaining notes are on the crystal's structure and ground state.", "Without a U, r²SCAN can turn an insulating sulfide or selenide with moments into a metal, as r²SCAN did GaV₄S₈ in our tests, though most such metals had no gap in HSE06 either."], "caution": "The crystal's structure or ground state is in some doubt; see the notes after the results.", "values": {"plasma_frequency_eV": 2.39, "rms_fermi_velocity_1e5_m_per_s": 3.33, "resistivity_times_mean_free_path_1e-16_ohm_m2": 29.6, "lowest_plasma_frequency_eV": 2.2, "highest_plasma_frequency_eV": 2.62, "resistivity_times_mean_free_path_along_best_axis_1e-16_ohm_m2": 24.8, "resistivity_times_mean_free_path_along_worst_axis_1e-16_ohm_m2": 33.4, "spin_polarisation_of_current_percent": 45}, "structure": {"cell": {"a": 7.039, "b": 7.138, "c": 9.982}, "sites": [["Cu", "4e", 0, 0.25, 0.6275], ["Ni", "4a", 0, 0, 0], ["Co", "4c", 0.25, 0.25, 0.25], ["Se", "8h", 0, 0.0265, 0.2401], ["Se", "8i", 0.2283, 0.25, 0.013]], "relaxed_in": "r²SCAN", "starting_structure": "a guess, made by putting other elements into another crystal's structure, and relaxing or resizing it with learned potentials"}, "ground_state": {"method": "r²SCAN", "program": "dft", "energy_above_hull_meV_per_atom": 0, "magnetic_order": "ferromagnetic"}, "notes_on_the_results": {"notes": ["The plasma frequency is 2.62 eV along a, 2.31 along b and 2.20 along c, with a root mean square of 2.39.", "The resistivity times λ is 24.8 × 10⁻¹⁶ Ω m² along a, 32.3 along b and 33.4 along c, with a harmonic mean of 29.6.", "The mean plasma frequency is 2.04 eV for the majority spin and 1.25 eV for the minority spin, which add in squares. In these sums the two spins have 0.23 and 0.12 states per eV and atom, with root-mean-square velocities of 3.48 and 3.02 × 10⁵ m/s. With one relaxation time, the current's spin polarisation is 45%, in favour of the majority spin.", "The remaining notes are on the crystal's structure and ground state.", "DFT often gives a metal weak moments that the real one lacks, so this one's may not be real."]}, "run_times": {"this_property": ["r²SCAN single point with band energies, 3 runs (14 atoms, 7×7×7 k-mesh, spin-polarised): from 41 s (bands at 140 k-points) to 87 s (bands at 320 k-points) on 16 vCPUs (AMD EPYC), summing to 2.9 min.", "BoltzTraP2, band interpolation and Boltzmann transport, 2 runs (14 atoms, 11 bands): 4 s (58 irreducible k-points) and 5 s (140 irreducible k-points) on 4 vCPUs (AMD EPYC).", "Together these used 46 vCPU-minutes."]}}